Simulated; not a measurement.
{"material": "I-42d ZnGeAs₂(101) on P6₃/mmc WS₂(0001)", "family": "junctions of semiconductors and insulators", "design": {"substrate": "WS2", "film": "ZnGeAs2", "fit": 1}, "method": "One abrupt interface between two stoichiometric slabs in vacuum, at 0 K, with the film strained to the substrate. Each crystal was relaxed beforehand in r²SCAN+rVV10 in VASP. The learned potential PET-MAD ranked its faces and endings, and with D3 chose the arrangement, and but for a ferromagnet set the film's thinning and inner displacements and each slab's far face, which DFT holds as they are. r²SCAN+rVV10 in our DFT code (PAW, 480 eV, dipole correction) relaxed up to 6 Å on each side of the interface, and the same atoms of each slab alone, for up to three pairs of endings. The values are those of the pair with the highest work of separation less what its two cuts cost in the potential. Band edges are those of the unstrained bulk crystals in HSE06, plus any spin–orbit shift from r²SCAN in VASP, lined up by the atoms' potentials in each slab's middle, and followed to the interface along any field there.", "check_against_measurements": {"summary": "The valence offsets were compared with published measurements on 103 pairs, whatever face was measured, and the conduction offsets on 40, many of them derived from measured gaps. They were 0.91 and 0.93 eV off (root mean square). Half of the valence offsets were within 0.38 eV, but 19 missed by over 1 eV, and the worst by 3.9 eV. Sorted afterwards, those with a face that is said to be made neutral by a partly filled plane, or with a warning of a field, did no better than predicting no change, and those with a gap of over 6 eV were about 1.2 eV off. The work and the dipole are unchecked. About a fifth of the library was added after this comparison: most of its magnets, ordered alloys and semimetals, every crystal of over 24 atoms, and those with Pr, Nd or a noble gas.", "properties": {"valence offset": {"bar": "missed, with a mean error in a change of 0.92 eV, against a bar of 0.35 and 1.76 for predicting no change", "least_change_taken_as_resolved": "0.95 eV"}, "conduction offset": {"bar": "missed, with a mean error in a change of 0.70 eV, against a bar of 0.35 and 1.42 for predicting no change", "least_change_taken_as_resolved": "0.95 eV"}}}, "known_limit": "Our DFT code often warns that a k-mesh, which is shifted off Γ, lacks the crystal's symmetry. For 107 bulk crystals with that warning, the HSE06 gaps were within 0.1 eV of VASP's. Its effect on the slabs is untested.", "warnings": ["ZnGeAs₂'s bare levels, and so the dipole, are those of its partly filled plane, and may be far from a real surface's.", "Nothing tests whether the two crystals would react, or whether this interface could be grown. Other faces, endings or oxygen contents can give very different values."], "substrate": {"formula": "WS2", "space_group": "P6_3/mmc", "lattice_lengths_A": [3.167, 3.167, 12.419], "face": "(0001)", "cells_in_the_ending": 1, "outer_planes_before_relaxing": "S, W at 1.6 Å", "hse06_gap_eV": 1.5, "spin_orbit_coupling_included": true, "bare_ionisation_energy_eV": 5.46, "bare_electron_affinity_eV": 3.95}, "film": {"formula": "ZnGeAs2", "space_group": "I-42d", "lattice_lengths_A": [5.655, 5.655, 11.166], "face": "(101)", "cells_in_the_ending": 2, "outer_planes_before_relaxing": "Zn, As at 0.6 Å, Zn at 1.3 Å, As₂ at 1.9 Å", "hse06_gap_eV": 1.02, "spin_orbit_coupling_included": true, "bare_ionisation_energy_eV": 4.94, "bare_electron_affinity_eV": 3.92}, "fit": "2 cells of ZnGeAs₂(101) on 8 of WS₂(0001), with [010] along [1-100], in 69.5 Å² and 176 atoms; the film is strained by +1.2% and −3.0% in the plane and +1.1% along its normal", "values": {"valence_offset_eV": 0.55, "conduction_offset_eV": 0.06, "work_of_separation_J_per_m2": 0.21, "shortest_distance_across_A": 2.98, "interface_dipole_eV": 0.03, "alignment": "between types I and II, as the two conduction edges are nearly level"}, "standard_errors": {}, "definitions": {"valence_offset_eV": "The film's valence edge less the substrate's.", "conduction_offset_eV": "The film's conduction edge less the substrate's.", "work_of_separation_J_per_m2": "The energy to part the interface into two relaxed slabs, with the film still strained.", "shortest_distance_across_A": "The shortest distance between an atom of the substrate and one of the film.", "interface_dipole_eV": "How far joining raises the film's levels against the substrate's, from where a common vacuum level puts them."}, "search": ["the learned potential PET-MAD, with D3's dispersion, relaxed 32 placings, and has a work of separation of 0.28 J/m² for this one", "WS₂ ends, before relaxing and in one cell of its face, in S, W at 1.6 Å", "ZnGeAs₂(101) is made neutral by a partly filled outer plane, and ends, before relaxing and in 2 cells of its face, in Zn, As at 0.6 Å, Zn at 1.3 Å, As₂ at 1.9 Å"], "other_endings": [], "bonding": "shortest distance across 2.98 Å (Zn–S, the film's atom first); contacts within 1.17 times their covalent radii and 0.7 Å of both atoms' shortest: none", "structure": {"cell_A": [[0.0, 5.486, 0.0], [-12.67, 0.0, 0.0], [0.0, 0.0, 64.0]], "symbols": "S W S S W S S W S S W S S W S S W S S W S S W S S W S S W S S W S S W S S W S S W S S W S S W S S W S S W S S W S S W S S W S S W S S W S S W S S W S S W S S W S S W S S W S S W S S W S S W S Zn As Zn As As Ge Ge As As Ge Ge As As Zn Zn As As Zn Zn As As Ge Ge As As Ge Ge As As Zn Zn As As Zn Zn As As Ge Ge As As Ge Ge As As Zn Zn As As Zn Zn As As Ge Ge As As Ge Ge As As Zn Zn As As Zn Zn As As Ge Ge As As Ge Ge As As Zn As Zn", "substrate_atoms": 96, "positions_from_the_learned_potential_A": [[-7.92, 0.91, 7.07], [-9.5, 1.83, 8.63], [-7.92, 0.91, 10.2], [-9.5, 1.83, 13.25], [-7.92, 0.91, 14.81], [-9.5, 1.83, 16.37], [-7.92, 0.91, 19.46], [-9.5, 1.83, 21.02], [-7.92, 0.91, 22.58], [-9.51, 1.82, 25.66], [-7.92, 0.9, 27.22], [-9.5, 1.82, 28.79], [-9.5, 3.66, 7.07], [-11.09, 4.57, 8.63], [-9.5, 3.66, 10.2], [-11.09, 4.57, 13.25], [-9.5, 3.66, 14.81], [-11.09, 4.57, 16.37], [-9.5, 3.66, 19.46], [-11.09, 4.57, 21.02], [-9.5, 3.66, 22.58], [-11.08, 4.57, 25.65], [-9.51, 3.65, 27.22], [-11.1, 4.56, 28.78], [-4.75, 0.91, 7.07], [-6.34, 1.83, 8.63], [-4.75, 0.91, 10.2], [-6.33, 1.83, 13.25], [-4.75, 0.91, 14.81], [-6.33, 1.83, 16.37], [-4.75, 0.91, 19.46], [-6.33, 1.83, 21.02], [-4.75, 0.91, 22.58], [-6.35, 1.82, 25.64], [-4.76, 0.9, 27.18], [-6.32, 1.82, 28.77], [-6.33, 3.66, 7.07], [-7.92, 4.57, 8.63], [-6.33, 3.66, 10.2], [-7.92, 4.57, 13.25], [-6.33, 3.66, 14.81], [-7.92, 4.57, 16.37], [-6.33, 3.66, 19.46], [-7.92, 4.57, 21.02], [-6.33, 3.66, 22.58], [-7.93, 4.57, 25.65], [-6.34, 3.65, 27.2], [-7.91, 4.56, 28.78], [-1.58, 0.91, 7.07], [-3.17, 1.83, 8.63], [-1.58, 0.91, 10.2], [-3.17, 1.83, 13.25], [-1.58, 0.91, 14.81], [-3.17, 1.83, 16.37], [-1.58, 0.91, 19.46], [-3.17, 1.83, 21.02], [-1.58, 0.91, 22.58], [-3.17, 1.82, 25.61], [-1.59, 0.9, 27.18], [-3.18, 1.84, 28.71], [-3.17, 3.66, 7.07], [-4.75, 4.57, 8.63], [-3.17, 3.66, 10.2], [-4.75, 4.57, 13.25], [-3.17, 3.66, 14.81], [-4.75, 4.57, 16.37], [-3.17, 3.66, 19.46], [-4.75, 4.57, 21.02], [-3.17, 3.66, 22.58], [-4.77, 4.57, 25.61], [-3.17, 3.66, 27.17], [-4.75, 4.57, 28.75], [-11.08, 0.91, 7.07], [-0.0, 1.83, 8.63], [-11.09, 0.91, 10.2], [-12.67, 1.83, 13.25], [-11.09, 0.91, 14.81], [-12.67, 1.83, 16.37], [-11.09, 0.91, 19.46], [-12.67, 1.83, 21.02], [-11.09, 0.91, 22.58], [-12.66, 1.81, 25.64], [-11.09, 0.9, 27.23], [-0.03, 1.82, 28.77], [-12.67, 3.66, 7.07], [-1.58, 4.57, 8.63], [-12.67, 3.66, 10.2], [-1.58, 4.57, 13.25], [-0.0, 3.66, 14.81], [-1.58, 4.57, 16.37], [-0.0, 3.66, 19.46], [-1.58, 4.57, 21.02], [-0.0, 3.66, 22.58], [-1.57, 4.56, 25.61], [-12.66, 3.65, 27.19], [-1.58, 4.55, 28.72], [-10.38, 4.72, 56.41], [-8.9, 3.04, 56.93], [-7.26, 4.35, 55.71], [-11.77, 0.85, 55.46], [-5.1, 3.23, 55.55], [-9.71, 2.06, 54.84], [-3.45, 4.48, 54.34], [-1.38, 3.35, 54.45], [-7.82, 0.64, 54.15], [-12.27, 4.82, 53.58], [-5.92, 2.03, 53.58], [-10.36, 3.43, 52.9], [-3.97, 0.75, 52.84], [-8.45, 4.77, 52.25], [-2.01, 2.14, 52.34], [-0.18, 0.7, 51.64], [-6.51, 3.43, 51.65], [-10.94, 2.06, 51.01], [-4.61, 4.8, 51.01], [-9.05, 0.68, 50.35], [-2.71, 3.42, 50.35], [-7.14, 2.06, 49.73], [-0.81, 4.8, 49.73], [-11.58, 3.42, 49.09], [-5.24, 0.67, 49.09], [-9.67, 4.79, 48.45], [-3.34, 2.05, 48.45], [-7.76, 3.43, 47.83], [-1.42, 0.69, 47.83], [-5.85, 4.8, 47.17], [-12.19, 2.05, 47.17], [-10.27, 0.7, 46.54], [-3.93, 3.44, 46.54], [-8.36, 2.06, 45.91], [-2.02, 4.8, 45.91], [-6.46, 0.68, 45.26], [-0.13, 3.42, 45.26], [-4.56, 2.06, 44.64], [-10.89, 4.8, 44.64], [-8.99, 3.42, 43.99], [-2.66, 0.67, 43.99], [-7.08, 4.79, 43.35], [-0.75, 2.05, 43.35], [-5.17, 3.43, 42.73], [-11.5, 0.69, 42.73], [-3.27, 4.8, 42.07], [-9.6, 2.05, 42.07], [-7.68, 0.7, 41.44], [-1.35, 3.44, 41.44], [-5.77, 2.06, 40.81], [-12.11, 4.8, 40.81], [-3.87, 0.68, 40.16], [-10.21, 3.42, 40.16], [-1.97, 2.06, 39.54], [-8.3, 4.8, 39.54], [-6.41, 3.42, 38.89], [-0.07, 0.67, 38.89], [-4.5, 4.79, 38.26], [-10.83, 2.05, 38.26], [-2.58, 3.43, 37.63], [-8.92, 0.69, 37.63], [-0.66, 4.79, 36.98], [-7.01, 2.04, 37.02], [-5.12, 0.68, 36.35], [-11.43, 3.43, 36.33], [-3.18, 2.01, 35.75], [-9.6, 4.87, 35.63], [-1.25, 0.68, 35.11], [-7.65, 3.47, 35.16], [-12.03, 2.06, 34.39], [-5.72, 4.79, 34.41], [-3.81, 3.4, 33.88], [-10.24, 0.59, 33.53], [-1.87, 4.77, 33.22], [-8.19, 1.75, 33.61], [-12.49, 3.6, 32.54], [-6.55, 0.48, 32.41], [-4.42, 1.67, 32.36], [-2.73, 0.37, 31.26], [-1.02, 1.97, 31.32]], "relaxed_positions_A": [[-7.92, 0.91, 7.07], [-9.5, 1.83, 8.63], [-7.92, 0.91, 10.2], [-9.5, 1.83, 13.25], [-7.92, 0.91, 14.81], [-9.5, 1.83, 16.37], [-7.92, 0.91, 19.46], [-9.5, 1.83, 21.02], [-7.92, 0.91, 22.58], [-9.5, 1.82, 25.66], [-7.92, 0.9, 27.22], [-9.5, 1.82, 28.79], [-9.5, 3.66, 7.07], [-11.09, 4.57, 8.63], [-9.5, 3.66, 10.2], [-11.09, 4.57, 13.25], [-9.5, 3.66, 14.81], [-11.09, 4.57, 16.37], [-9.5, 3.66, 19.46], [-11.09, 4.57, 21.02], [-9.5, 3.66, 22.58], [-11.06, 4.56, 25.65], [-9.5, 3.64, 27.22], [-11.09, 4.55, 28.78], [-4.75, 0.91, 7.07], [-6.34, 1.83, 8.63], [-4.75, 0.91, 10.2], [-6.33, 1.83, 13.25], [-4.75, 0.91, 14.81], [-6.33, 1.83, 16.37], [-4.75, 0.91, 19.46], [-6.33, 1.83, 21.02], [-4.75, 0.91, 22.58], [-6.35, 1.82, 25.64], [-4.75, 0.91, 27.19], [-6.32, 1.82, 28.77], [-6.33, 3.66, 7.07], [-7.92, 4.57, 8.63], [-6.33, 3.66, 10.2], [-7.92, 4.57, 13.25], [-6.33, 3.66, 14.81], [-7.92, 4.57, 16.37], [-6.33, 3.66, 19.46], [-7.92, 4.57, 21.02], [-6.33, 3.66, 22.58], [-7.92, 4.56, 25.65], [-6.33, 3.65, 27.2], [-7.91, 4.56, 28.78], [-1.58, 0.91, 7.07], [-3.17, 1.83, 8.63], [-1.58, 0.91, 10.2], [-3.17, 1.83, 13.25], [-1.58, 0.91, 14.81], [-3.17, 1.83, 16.37], [-1.58, 0.91, 19.46], [-3.17, 1.83, 21.02], [-1.58, 0.91, 22.58], [-3.17, 1.82, 25.62], [-1.58, 0.9, 27.18], [-3.17, 1.84, 28.72], [-3.17, 3.66, 7.07], [-4.75, 4.57, 8.63], [-3.17, 3.66, 10.2], [-4.75, 4.57, 13.25], [-3.17, 3.66, 14.81], [-4.75, 4.57, 16.37], [-3.17, 3.66, 19.46], [-4.75, 4.57, 21.02], [-3.17, 3.66, 22.58], [-4.76, 4.57, 25.62], [-3.16, 3.66, 27.17], [-4.74, 4.56, 28.75], [-11.08, 0.91, 7.07], [-0.0, 1.83, 8.63], [-11.09, 0.91, 10.2], [-12.67, 1.83, 13.25], [-11.09, 0.91, 14.81], [-12.67, 1.83, 16.37], [-11.09, 0.91, 19.46], [-12.67, 1.83, 21.02], [-11.09, 0.91, 22.58], [-12.65, 1.81, 25.64], [-11.08, 0.9, 27.22], [-0.01, 1.82, 28.76], [-12.67, 3.66, 7.07], [-1.58, 4.57, 8.63], [-12.67, 3.66, 10.2], [-1.58, 4.57, 13.25], [0.0, 3.66, 14.81], [-1.58, 4.57, 16.37], [0.0, 3.66, 19.46], [-1.58, 4.57, 21.02], [0.0, 3.66, 22.58], [-1.57, 4.56, 25.61], [-12.66, 3.65, 27.18], [-1.57, 4.55, 28.73], [-10.39, 4.74, 56.49], [-8.91, 3.05, 57.01], [-7.27, 4.36, 55.79], [-11.77, 0.87, 55.54], [-5.1, 3.24, 55.63], [-9.72, 2.08, 54.92], [-3.45, 4.5, 54.42], [-1.39, 3.36, 54.53], [-7.82, 0.66, 54.24], [-12.27, 4.83, 53.66], [-5.92, 2.04, 53.66], [-10.36, 3.44, 52.99], [-3.98, 0.77, 52.92], [-8.45, 4.79, 52.33], [-2.02, 2.15, 52.43], [-0.19, 0.71, 51.72], [-6.52, 3.44, 51.73], [-10.95, 2.07, 51.09], [-4.61, 4.82, 51.09], [-9.05, 0.69, 50.44], [-2.72, 3.44, 50.44], [-7.15, 2.07, 49.82], [-0.81, 4.81, 49.82], [-11.58, 3.43, 49.17], [-5.25, 0.69, 49.17], [-9.68, 4.81, 48.53], [-3.34, 2.06, 48.53], [-7.76, 3.44, 47.91], [-1.43, 0.7, 47.91], [-5.86, 4.81, 47.25], [-12.19, 2.07, 47.25], [-10.27, 0.71, 46.62], [-3.94, 3.45, 46.62], [-8.36, 2.07, 45.99], [-2.03, 4.82, 45.99], [-6.47, 0.69, 45.34], [-0.13, 3.44, 45.34], [-4.56, 2.07, 44.72], [-10.9, 4.81, 44.72], [-9.0, 3.43, 44.07], [-2.66, 0.69, 44.07], [-7.09, 4.81, 43.43], [-0.75, 2.06, 43.43], [-5.18, 3.44, 42.81], [-11.51, 0.7, 42.81], [-3.27, 4.81, 42.16], [-9.61, 2.07, 42.16], [-7.69, 0.71, 41.53], [-1.35, 3.45, 41.53], [-5.78, 2.07, 40.89], [-12.11, 4.82, 40.89], [-3.88, 0.69, 40.24], [-10.21, 3.44, 40.24], [-1.97, 2.07, 39.62], [-8.31, 4.81, 39.62], [-6.41, 3.43, 38.98], [-0.08, 0.69, 38.98], [-4.5, 4.81, 38.34], [-10.84, 2.06, 38.34], [-2.59, 3.44, 37.71], [-8.92, 0.7, 37.71], [-0.66, 4.8, 37.06], [-7.01, 2.05, 37.1], [-5.13, 0.69, 36.43], [-11.43, 3.44, 36.41], [-3.19, 2.02, 35.85], [-9.59, 4.89, 35.71], [-1.27, 0.7, 35.19], [-7.64, 3.48, 35.22], [-12.03, 2.06, 34.48], [-5.71, 4.78, 34.51], [-3.81, 3.4, 33.96], [-10.24, 0.6, 33.6], [-1.9, 4.78, 33.32], [-8.18, 1.74, 33.71], [-12.51, 3.62, 32.63], [-6.54, 0.47, 32.51], [-4.43, 1.67, 32.44], [-2.75, 0.33, 31.34], [-1.13, 1.98, 31.53]], "largest_force_eV_per_A": 0.018}, "run_times": ["structure search with the learned potential PET-MAD and D3 (176 atoms): 328 s on 16 vCPUs (AMD EPYC).", "r²SCAN+rVV10 potentials and edges of a bulk crystal in our DFT code, 2 runs (6 to 8 atoms): 7 s each on 16 vCPUs (AMD EPYC, Intel Xeon).", "HSE06 band edges of a bulk crystal in our DFT code, 2 runs (6 to 8 atoms): 10 to 28 s each on 16 vCPUs (AMD EPYC, Intel Xeon).", "r²SCAN+rVV10 relaxation of a slab in our DFT code, 3 runs (80 to 176 atoms): 42 to 760 s each on 16 vCPUs (AMD EPYC).", "r²SCAN+rVV10 single point of a slab in our DFT code, 3 runs (80 to 176 atoms): 35 to 235 s each on 16 vCPUs (AMD EPYC)."]}